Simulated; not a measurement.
{"formula": "YZn3N3", "space_group": "P6_3/mmc", "property": "Bader charges", "method": {"name": "r²SCAN, with Bader's analysis of the density", "program": "our DFT code", "known_error": "In our tests on over 100 crystals, our DFT code's and VASP's mean charges of an element differed by 0.01 e in the median, and by about 0.3 e at most, in perchlorates, where our DFT code's match a calculation with all the electrons."}, "notes": ["Sites are numbered by element in the order of the structure's list, and are given only where an element's atoms differ by 0.05 e or more.", "A Bader charge is not an oxidation state: in a salt it's usually smaller, and in an alloy it also counts how the atoms share the space.", "Our own script averages the atoms' charges, and gives any maximum of the density on a bond between two like atoms of a non-metal or metalloid to those atoms."], "values": {"mean_charges_e": {"Y": 1.98, "Zn": 1.01, "N": -1.67}, "charges_of_unlike_sites_e": {"Zn1": 1.04, "Zn2": 0.99, "N1": -1.55, "N2": -1.73}, "mean_basin_volumes_Å3": {"Y": 12.2, "Zn": 11.1, "N": 13.6}}, "structure": {"cell": {"a": 3.4, "c": 17.219}, "sites": [["Y", "2a", 0, 0, 0], ["Zn", "2c", "1/3", "2/3", 0.25], ["Zn", "4f", "1/3", "2/3", 0.6329], ["N", "2d", "1/3", "2/3", 0.75], ["N", "4f", "1/3", "2/3", 0.0803]], "relaxed_in": "r²SCAN", "starting_structure": "a guess, made by putting other elements into a structure that a learned potential had relaxed, and scaling its cell"}, "ground_state": {"method": "r²SCAN", "program": "our DFT code", "energy_above_hull_meV_per_atom": 0, "magnetic_order": "none"}, "notes_on_the_results": {"notes": ["The remaining notes are on the crystal's structure and ground state.", "At its size, the gap in r²SCAN is typically 20 to 40% too narrow, by our tests, and can be under half the real one."]}, "run_times": {"this_property": ["Our DFT code, r²SCAN single point with Bader charges (14 atoms, 363 k-points): 19 s on 4 vCPUs (Intel Xeon)."]}}